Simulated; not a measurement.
{"material": "Fd-3m Si(100) on Cmcm Gd₃NbO₇(010)", "family": "junctions of semiconductors and insulators", "design": {"substrate": "Gd3NbO7", "film": "Si", "fit": 1}, "method": "One abrupt interface between two stoichiometric slabs in vacuum, at 0 K, with the film strained to the substrate. Indices are on the axes of each space group's standard setting. Each crystal was relaxed beforehand in r²SCAN+rVV10 in VASP. The learned potential PET-MAD ranked its faces and endings, and with D3 chose the arrangement, and but for magnetic metals and some other magnets set the film's thinning and inner displacements and each slab's far face, which DFT holds as they are. r²SCAN+rVV10 in our DFT code (PAW, 480 eV, dipole correction) relaxed up to 6 Å on each side of the interface, and the same atoms of each slab alone, for up to three pairs of endings. The values are those of the pair with the highest work of separation less the cost of its two cuts, which is the potential's less what the bare slabs gain in DFT. Band edges are those of the unstrained bulk crystals in HSE06, plus any spin–orbit shift from r²SCAN in VASP, lined up by the atoms' potentials in each slab's middle, and followed to the interface along any field there.", "check_against_measurements": {"summary": "The valence offsets were compared with published measurements on 103 pairs, whatever face was measured, and the conduction offsets on 40, many of them derived from measured gaps. They were 0.91 and 0.93 eV off (root mean square). Half of the valence offsets were within 0.38 eV, but 19 missed by over 1 eV, and the worst by 3.9 eV. Sorted afterwards, those with a face that is said to be made neutral by a partly filled plane, or with a warning of a field, did no better than predicting no change, and those with a gap of over 6 eV were about 1.2 eV off. The work and the dipole are unchecked. About a fifth of the library was added after this comparison: most of its magnets, ordered alloys and semimetals, every crystal of over 24 atoms, and those with Pr, Nd or a noble gas.", "properties": {"valence offset": {"bar": "missed, with a mean error in a change of 0.92 eV, against a bar of 0.35 and 1.76 for predicting no change", "least_change_taken_as_resolved": "0.95 eV"}, "conduction offset": {"bar": "missed, with a mean error in a change of 0.70 eV, against a bar of 0.35 and 1.42 for predicting no change", "least_change_taken_as_resolved": "0.95 eV"}}}, "known_limit": "Where our DFT code holds a lanthanide's 4f shell in the core, it uses pslibrary's PAW files with an added f projector. That projector was set by agreement with VASP, so a repeat in VASP isn't wholly independent. Our DFT code often warns that a k-mesh, which is shifted off Γ, lacks the crystal's symmetry. For 107 bulk crystals with that warning, the HSE06 gaps were within 0.1 eV of VASP's. Its effect on the slabs is untested.", "warnings": ["The 4f electrons of Gd are held in the core, as for a trivalent atom, by pslibrary's PAW files with an added f projector that was set by agreement with VASP.", "Nothing tests how far the two crystals would react in time, or whether this interface could be grown. Other faces, endings or oxygen contents can give very different values."], "caution": "Some of these results are doubtful; see the notes after them.", "substrate": {"formula": "Gd3NbO7", "space_group": "Cmcm", "lattice_lengths_A": [7.429, 10.543, 7.512], "face": "(010)", "cells_in_the_ending": 1, "outer_planes_before_relaxing": "O, Gd₂ at 1.4 Å, O₅ at 2.5 Å (the cut goes through a plane of O₆, and leaves it partly filled, with O)", "on_the_relaxed_bare_face": "each element's outermost atom lies at a depth of 0.0 Å for O, 1.3 Å for Gd and 3.6 Å for Nb", "hse06_gap_eV": 4.26, "r2scan_rvv10_gap_without_spin_orbit_coupling_eV": 3.24, "spin_orbit_coupling_included": true, "bare_ionisation_energy_eV": 6.92, "bare_electron_affinity_eV": 2.66}, "film": {"formula": "Si", "space_group": "Fd-3m", "lattice_lengths_A": [5.431, 5.431, 5.431], "face": "(100)", "cells_in_the_ending": 1, "outer_planes_before_relaxing": "Si, Si at 1.4 Å, Si at 2.7 Å", "note": "The lattice lengths are the unstrained crystal's, and the bare levels the strained film's.", "hse06_gap_eV": 1.12, "r2scan_rvv10_gap_without_spin_orbit_coupling_eV": 0.72, "spin_orbit_coupling_included": false, "bare_ionisation_energy_eV": 5.23, "bare_electron_affinity_eV": 4.12}, "fit": "4 cells of Si(100) on 1 of Gd₃NbO₇(010), with [01-1] along [100], in 55.8 Å² and 164 atoms; the film is strained by −2.2% and −3.3% in the plane and +2.4% along its normal", "values": {"valence_offset_eV": 2.96, "conduction_offset_eV": -0.18, "work_of_separation_J_per_m2": 1.31, "shortest_distance_across_A": 1.67, "interface_dipole_eV": 1.28, "alignment": "straddling (type I), with the lower conduction edge in Si and the higher valence edge in Si"}, "standard_errors": {}, "definitions": {"valence_offset_eV": "The film's valence edge less the substrate's.", "conduction_offset_eV": "The film's conduction edge less the substrate's.", "work_of_separation_J_per_m2": "The energy to part the interface into two relaxed slabs, with the film still strained.", "shortest_distance_across_A": "The shortest distance between an atom of the substrate and one of the film.", "interface_dipole_eV": "How far joining raises the film's levels against the substrate's, from where a common vacuum level puts them."}, "search": ["the learned potential PET-MAD, with D3's dispersion, relaxed 32 placings, and has a work of separation of 1.38 J/m² for this one", "Gd₃NbO₇ ends, before relaxing and in one cell of its face, in O, Gd₂ at 1.4 Å, O₅ at 2.5 Å (the cut goes through a plane of O₆, and leaves it partly filled, with O)", "Si ends, before relaxing and in one cell of its face, in Si, Si at 1.4 Å, Si at 2.7 Å", "the far face of Si, away from the interface, is capped with hydrogen, which the count of atoms includes", "the potential has no spin, and was given Y in place of Gd"], "other_endings": [], "bonding": "shortest distance across 1.67 Å (Si–O, the film's atom first); contacts within 1.17 times their covalent radii and 0.7 Å of both atoms' shortest: Si–O 1.8 per nm² at 1.67 Å, Si–Gd 3.6 per nm² at 3.28–3.32 Å", "structure": {"cell_A": [[7.429, 0.0, 0.0], [0.0, 7.512, 0.0], [0.0, 0.0, 61.44]], "symbols": "O Gd Gd O O O O O O Gd Gd Nb Nb O O O O O O O Gd Gd Gd Gd O O O O O O O Gd Gd Nb Nb O O O O O O O Gd Gd Gd Gd O O O O O O O Gd Gd Nb Nb O O O O O O O Gd Gd Gd Gd O O O O O O O Gd Gd Nb Nb O O O O O O Gd Gd O Si Si Si Si Si Si Si Si Si Si Si Si Si Si Si Si Si H H Si Si Si Si Si Si Si Si Si Si Si Si Si Si Si Si Si H H Si Si Si Si Si Si Si Si Si Si Si Si Si Si Si Si Si H H Si Si Si Si Si Si Si Si Si Si Si Si Si Si Si Si Si H H", "substrate_atoms": 88, "positions_from_the_learned_potential_A": [[7.34, 5.63, 6.9], [5.76, 5.65, 8.23], [1.55, 5.61, 8.16], [3.64, 5.62, 8.93], [5.79, 0.14, 9.26], [5.8, 3.64, 9.22], [1.54, 0.11, 9.16], [1.53, 3.6, 9.18], [7.4, 5.63, 9.81], [3.73, 3.89, 10.48], [3.46, 7.41, 10.43], [7.41, 3.69, 10.34], [7.36, 0.06, 10.36], [7.43, 1.88, 11.12], [1.55, 7.33, 11.72], [1.43, 4.0, 11.75], [6.2, 7.24, 11.87], [5.97, 3.97, 11.77], [3.72, 1.88, 11.53], [3.73, 5.66, 11.79], [1.72, 1.89, 12.82], [5.71, 1.87, 12.82], [1.94, 5.66, 13.18], [5.48, 5.61, 13.21], [0.0, 1.88, 14.2], [0.0, 5.63, 14.27], [2.26, 0.24, 14.33], [2.26, 3.52, 14.33], [5.17, 0.24, 14.33], [5.17, 3.52, 14.33], [3.71, 5.63, 14.93], [0.0, 3.76, 15.63], [0.0, 0.0, 15.63], [3.71, 3.76, 15.63], [3.71, 0.0, 15.63], [3.71, 1.88, 16.33], [5.17, 7.27, 16.94], [5.17, 3.99, 16.94], [2.26, 7.27, 16.94], [2.26, 3.99, 16.94], [0.0, 1.88, 17.0], [0.0, 5.63, 17.06], [5.44, 1.88, 18.08], [1.99, 1.88, 18.08], [5.7, 5.63, 18.46], [1.72, 5.63, 18.46], [3.71, 1.88, 19.47], [3.71, 5.63, 19.54], [5.97, 0.24, 19.6], [5.97, 3.52, 19.6], [1.46, 0.24, 19.6], [1.46, 3.52, 19.6], [0.0, 5.63, 20.21], [3.71, 3.76, 20.9], [3.71, 0.0, 20.9], [0.0, 3.76, 20.9], [0.0, 0.0, 20.9], [0.0, 1.88, 21.6], [1.46, 7.27, 22.21], [1.46, 3.99, 22.21], [5.97, 7.27, 22.21], [5.97, 3.99, 22.21], [3.71, 1.88, 22.27], [3.71, 5.63, 22.34], [1.78, 1.9, 23.34], [5.66, 1.86, 23.29], [2.0, 5.65, 23.71], [5.43, 5.62, 23.69], [7.41, 1.94, 24.64], [7.43, 5.62, 24.94], [2.29, 0.27, 24.88], [2.21, 3.57, 24.81], [5.23, 0.21, 24.79], [4.95, 3.47, 24.7], [3.74, 5.65, 25.47], [0.27, 3.65, 26.02], [7.2, 0.14, 25.91], [3.8, 3.8, 26.2], [3.69, 7.46, 26.28], [3.75, 1.89, 26.82], [5.37, 7.45, 27.37], [5.39, 3.88, 27.3], [2.35, 7.34, 27.57], [2.16, 3.85, 27.37], [0.09, 1.82, 27.36], [5.55, 1.92, 28.32], [2.02, 1.88, 28.38], [3.82, 2.0, 29.72], [7.22, 2.0, 53.14], [0.12, 3.88, 51.82], [5.69, 3.87, 50.43], [5.66, 2.0, 49.05], [0.09, 2.0, 47.66], [0.09, 3.87, 46.27], [5.66, 3.87, 44.88], [5.66, 2.0, 43.49], [0.09, 2.0, 42.09], [0.09, 3.87, 40.71], [5.66, 3.87, 39.31], [5.66, 2.0, 37.93], [0.09, 2.0, 36.53], [0.1, 3.88, 35.22], [5.68, 3.89, 33.85], [5.72, 2.11, 32.36], [0.1, 2.59, 30.89], [0.29, 2.0, 54.54], [5.75, 2.0, 53.31], [3.51, 2.0, 53.14], [3.84, 3.88, 51.82], [1.98, 3.87, 50.43], [1.95, 2.0, 49.05], [3.81, 2.0, 47.66], [3.81, 3.87, 46.27], [1.95, 3.87, 44.88], [1.95, 2.0, 43.49], [3.81, 2.0, 42.09], [3.81, 3.87, 40.71], [1.95, 3.87, 39.31], [1.95, 2.0, 37.93], [3.81, 2.0, 36.53], [3.81, 3.88, 35.19], [1.93, 3.89, 33.84], [1.9, 2.11, 32.36], [3.82, 2.77, 31.19], [4.0, 2.0, 54.54], [2.03, 2.0, 53.31], [7.22, 5.76, 53.14], [0.12, 0.12, 51.82], [5.69, 0.12, 50.43], [5.66, 5.75, 49.05], [0.09, 5.75, 47.66], [0.09, 0.12, 46.27], [5.66, 0.12, 44.88], [5.66, 5.75, 43.49], [0.09, 5.75, 42.09], [0.09, 0.12, 40.71], [5.66, 0.12, 39.31], [5.66, 5.75, 37.93], [0.09, 5.75, 36.53], [0.1, 0.11, 35.09], [5.67, 0.13, 33.65], [5.54, 5.69, 32.34], [0.11, 4.89, 31.5], [0.29, 5.75, 54.54], [5.75, 5.76, 53.31], [3.51, 5.76, 53.14], [3.84, 0.12, 51.82], [1.98, 0.12, 50.43], [1.95, 5.75, 49.05], [3.81, 5.75, 47.66], [3.81, 0.12, 46.27], [1.95, 0.12, 44.88], [1.95, 5.75, 43.49], [3.81, 5.75, 42.09], [3.81, 0.12, 40.71], [1.95, 0.12, 39.31], [1.95, 5.75, 37.93], [3.81, 5.75, 36.53], [3.81, 0.12, 35.09], [1.95, 0.13, 33.65], [2.1, 5.69, 32.33], [3.83, 5.17, 30.81], [4.0, 5.75, 54.54], [2.03, 5.76, 53.31]], "relaxed_positions_A": [[7.34, 5.63, 6.9], [5.76, 5.65, 8.23], [1.55, 5.61, 8.16], [3.64, 5.62, 8.93], [5.79, 0.14, 9.26], [5.8, 3.64, 9.22], [1.54, 0.11, 9.16], [1.53, 3.6, 9.18], [7.4, 5.63, 9.81], [3.73, 3.89, 10.48], [3.46, 7.41, 10.43], [7.41, 3.69, 10.34], [7.36, 0.06, 10.36], [7.43, 1.88, 11.12], [1.55, 7.33, 11.72], [1.43, 4.0, 11.75], [6.2, 7.24, 11.87], [5.97, 3.97, 11.77], [3.72, 1.88, 11.53], [3.73, 5.66, 11.79], [1.72, 1.89, 12.82], [5.71, 1.87, 12.82], [1.94, 5.66, 13.18], [5.48, 5.61, 13.21], [0.0, 1.88, 14.2], [0.0, 5.63, 14.27], [2.26, 0.24, 14.33], [2.26, 3.52, 14.33], [5.17, 0.24, 14.33], [5.17, 3.52, 14.33], [3.71, 5.63, 14.93], [0.0, 3.76, 15.63], [0.0, 0.0, 15.63], [3.71, 3.76, 15.63], [3.71, 0.0, 15.63], [3.71, 1.88, 16.33], [5.17, 7.27, 16.94], [5.17, 3.99, 16.94], [2.26, 7.27, 16.94], [2.26, 3.99, 16.94], [0.0, 1.88, 17.0], [0.0, 5.63, 17.06], [5.44, 1.88, 18.08], [1.99, 1.88, 18.08], [5.7, 5.63, 18.46], [1.72, 5.63, 18.46], [3.71, 1.88, 19.47], [3.71, 5.63, 19.54], [5.97, 0.24, 19.6], [5.97, 3.52, 19.6], [1.46, 0.24, 19.6], [1.46, 3.52, 19.6], [0.0, 5.63, 20.21], [3.71, 3.76, 20.9], [3.71, 0.0, 20.9], [0.0, 3.76, 20.9], [0.0, 0.0, 20.9], [0.0, 1.88, 21.6], [1.46, 7.27, 22.21], [1.46, 3.99, 22.21], [5.97, 7.27, 22.21], [5.97, 3.99, 22.21], [3.71, 1.88, 22.27], [3.71, 5.63, 22.34], [1.77, 1.85, 23.33], [5.66, 1.9, 23.34], [2.01, 5.62, 23.75], [5.42, 5.65, 23.76], [7.43, 1.88, 24.73], [7.43, 5.63, 24.97], [2.21, 0.2, 24.85], [2.43, 3.48, 24.78], [5.02, 0.28, 24.81], [5.21, 3.56, 24.85], [3.72, 5.64, 25.56], [-0.18, 3.65, 26.08], [7.64, 0.11, 26.07], [3.68, 3.78, 26.26], [3.76, 7.48, 26.29], [3.72, 1.88, 26.91], [5.29, 7.37, 27.44], [5.33, 3.84, 27.41], [2.13, 7.44, 27.43], [2.12, 3.89, 27.38], [0.0, 1.87, 27.48], [5.48, 1.87, 28.49], [1.95, 1.93, 28.49], [3.72, 2.03, 29.87], [7.16, 2.05, 53.31], [0.06, 3.93, 51.99], [5.63, 3.92, 50.6], [5.6, 2.05, 49.22], [0.03, 2.05, 47.82], [0.03, 3.92, 46.44], [5.6, 3.92, 45.04], [5.6, 2.05, 43.66], [0.03, 2.05, 42.26], [0.03, 3.92, 40.88], [5.6, 3.92, 39.48], [5.6, 2.05, 38.1], [0.03, 2.05, 36.7], [0.03, 3.93, 35.38], [5.62, 3.92, 34.0], [5.64, 2.12, 32.53], [0.03, 2.56, 31.06], [0.23, 2.05, 54.7], [5.69, 2.05, 53.48], [3.45, 2.05, 53.31], [3.78, 3.93, 51.99], [1.92, 3.92, 50.6], [1.89, 2.05, 49.22], [3.75, 2.05, 47.82], [3.75, 3.92, 46.44], [1.89, 3.92, 45.04], [1.89, 2.05, 43.66], [3.75, 2.05, 42.26], [3.75, 3.92, 40.88], [1.89, 3.92, 39.48], [1.89, 2.05, 38.1], [3.75, 2.05, 36.7], [3.74, 3.93, 35.35], [1.86, 3.92, 34.0], [1.84, 2.12, 32.54], [3.73, 2.78, 31.36], [3.94, 2.05, 54.7], [1.97, 2.05, 53.48], [7.16, 5.81, 53.31], [0.06, 0.17, 51.99], [5.63, 0.17, 50.6], [5.6, 5.8, 49.22], [0.03, 5.8, 47.82], [0.03, 0.17, 46.44], [5.6, 0.17, 45.04], [5.6, 5.8, 43.66], [0.03, 5.8, 42.26], [0.03, 0.17, 40.88], [5.6, 0.17, 39.48], [5.6, 5.8, 38.1], [0.03, 5.8, 36.7], [0.03, 0.15, 35.26], [5.61, 0.15, 33.81], [5.46, 5.72, 32.47], [0.02, 4.86, 31.72], [0.23, 5.8, 54.7], [5.69, 5.81, 53.48], [3.45, 5.81, 53.31], [3.78, 0.17, 51.99], [1.92, 0.17, 50.6], [1.89, 5.8, 49.22], [3.75, 5.8, 47.82], [3.75, 0.17, 46.44], [1.89, 0.17, 45.04], [1.89, 5.8, 43.66], [3.75, 5.8, 42.26], [3.75, 0.17, 40.88], [1.89, 0.17, 39.48], [1.89, 5.8, 38.1], [3.75, 5.8, 36.7], [3.74, 0.17, 35.25], [1.88, 0.15, 33.81], [2.02, 5.72, 32.48], [3.74, 5.19, 30.96], [3.94, 5.8, 54.7], [1.97, 5.81, 53.48]], "largest_force_eV_per_A": 0.051}, "notes_on_the_results": {"warnings": ["Gd₃NbO₇'s bare levels, and so the dipole, are those of its partly filled plane, and may be far from a real surface's. So may the line-up, where the crystals hardly bond."]}, "run_times": ["structure search with the learned potential PET-MAD and D3 (164 atoms): 496 s on 16 vCPUs (AMD EPYC).", "r²SCAN+rVV10 potentials and edges of a bulk crystal in our DFT code (22 atoms): 8 s on 16 vCPUs (AMD EPYC).", "HSE06 band edges of a bulk crystal in our DFT code (22 atoms): 48 s on 60 vCPUs (AMD EPYC).", "r²SCAN+rVV10 potentials and edges of a bulk crystal in our DFT code (2 atoms): 5 s on 16 vCPUs (Intel Xeon).", "HSE06 band edges of a bulk crystal in our DFT code (2 atoms): 6 s on 16 vCPUs (Intel Xeon).", "r²SCAN+rVV10 relaxation of a slab in our DFT code, 2 runs (88 to 164 atoms): 117 to 2,216 s each on 16 vCPUs (AMD EPYC, Intel Xeon).", "r²SCAN+rVV10 single point of a slab in our DFT code, 2 runs (88 to 164 atoms): 139 to 761 s each on 16 vCPUs (AMD EPYC).", "r²SCAN+rVV10 relaxation of a slab in our DFT code (76 atoms): 36 s on 16 vCPUs (AMD EPYC).", "r²SCAN+rVV10 single point of a slab in our DFT code (76 atoms): 28 s on 16 vCPUs (AMD EPYC)."]}